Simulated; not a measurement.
{"series": "Clusters of 6 atoms on bare AlN(10-10)", "what_changes": "the metal", "about": "These values are gathered from the members' own records, and the series may have further members that aren't given here. A pair of members is compared in the methods that have both. The methods disagree on it if two put it in opposite orders, each by more than any stated margin, and it's otherwise too close to tell if one is within that margin. Signs are counted likewise. A percentage is null where the mean size is within the margin. Agreement between methods doesn't show that they're right.", "quantities": [{"quantity": "heaped less flat, for the whole cluster (positive if flat is lower), in eV", "methods_and_checks": ["Slab DFT in our DFT code, on the lowest flat and heaped clusters that a search with learned potentials and DFT found. Each semilocal method relaxed those, and any hybrid's or VASP's values are single points. A positive binding is a gain. One that breaks or much stretches a bond of the slab counts as reacted, and is used only where no other was found, or where most clusters react. A cluster is heaped if an atom sits on top of others, or stands over 1.2 Å above one and clearly further from the slab, so an upright one counts. Any other is called flat, and can be tilted, puckered or even three-dimensional. Either may be a saddle. This method missed our own marks against measurements. In r²SCAN+rVV10, dimers' binding on metals had a median error of 47% (0.09 eV; always guessing the measured median gives 34%), too strong in 6 of 14, with the right sign in 10 of 11 changes over 0.1 eV. Lone atoms' binding, nearly all on metals, had a median error of 26% (0.53 eV; always guessing the measured median gives 15%), too strong in 21 of 26, with the right sign in 48 of 62 changes over 0.1 eV. Whether the flat cluster of six is the lower gave the observed wetting in 50 of 59 pairs, and wrongly said 'wets' in 9 and 'does not wet' in 0, while guessing that metals alone are wetted gets 50. No nitride, silica or passivated face was among these. The search can miss a form's lowest cluster, and the slab, its mesh or a sheet's cell can be too small. A search of twice the effort from another seed, on 25 random pairs whose surface mostly stays intact, ended over 0.1 eV lower for 8 of 129 structures and as much higher for 1 (by at most 1.2 eV, or 11% of that one's binding against free atoms). It found 6 forms that the first hadn't, and missed 3. With a denser mesh (and a metal one layer thicker) or a wider sheet, the binding per atom of 12 clusters of four against free atoms moved by at most 0.09 eV (2%). Heaped less flat moved by at most 0.11 eV (10% of its mean size), but for one case whose new search missed the lowest heap, by 2.0 eV."], "members": [{"member": "Co", "note": "Its flat form's atoms differ in height by 1.0 Å, so that form isn't a level layer. In PBEsol and rev-vdW-DF2 its lone adatom is another, from a wider search. Its own record lists doubts.", "r²SCAN+rVV10": 0.36, "PBEsol": -0.01, "rev-vdW-DF2": -0.06, "HSE06+D3(BJ)": -0.05}, {"member": "Cu", "note": "Its flat form's atoms differ in height by 0.8 Å, so that form isn't a level layer.", "r²SCAN+rVV10": 0.2, "PBEsol": 0.22, "rev-vdW-DF2": 0.15, "HSE06+D3(BJ)": 0.07}, {"member": "Fe", "note": "Its flat form's atoms differ in height by 0.9 Å, so that form isn't a level layer. In PBEsol and rev-vdW-DF2 its lone adatom is another, from a wider search. Its own record lists doubts.", "r²SCAN+rVV10": 0.22, "PBEsol": 0.18, "rev-vdW-DF2": 0.11, "HSE06+D3(BJ)": 0.15}, {"member": "Ir", "note": "Its flat form's atoms differ in height by 1.0 Å, so that form isn't a level layer. Its own record lists doubts.", "r²SCAN+rVV10": 0.77, "PBEsol": 0.78, "rev-vdW-DF2": 0.91, "HSE06+D3(BJ)": 0.52}, {"member": "Mn", "note": "Its own record lists doubts.", "r²SCAN+rVV10": -0.22, "PBEsol": -0.19, "rev-vdW-DF2": -0.12, "HSE06+D3(BJ)": -0.08}, {"member": "Mo", "note": "Its flat form's atoms differ in height by 0.9 Å, so that form isn't a level layer. Its own record lists doubts.", "r²SCAN+rVV10": 0.89, "PBEsol": 0.69, "rev-vdW-DF2": 0.68, "HSE06+D3(BJ)": 1.01}, {"member": "Ni", "note": "In rev-vdW-DF2 its lone adatom is another, from a wider search. Its own record lists doubts.", "r²SCAN+rVV10": 0.09, "PBEsol": 0.1, "rev-vdW-DF2": 0.06, "HSE06+D3(BJ)": 0.61}, {"member": "Pd", "note": "In PBEsol and rev-vdW-DF2 a structure is from another search. Its own record lists doubts.", "r²SCAN+rVV10": 0.22, "PBEsol": 0.29, "rev-vdW-DF2": 0.24, "HSE06+D3(BJ)": 0.04}, {"member": "Pt", "note": "Its own record lists doubts.", "r²SCAN+rVV10": 0.13, "PBEsol": 0.27, "rev-vdW-DF2": 0.18, "HSE06+D3(BJ)": 0.14}, {"member": "Re", "note": "Its flat form's atoms differ in height by 1.0 Å, so that form isn't a level layer. In PBEsol and rev-vdW-DF2 its lone adatom is another, from a wider search. Its own record lists doubts.", "r²SCAN+rVV10": 0.93, "PBEsol": 0.92, "rev-vdW-DF2": 0.79, "HSE06+D3(BJ)": 0.91}, {"member": "Rh", "note": "Its flat form's atoms differ in height by 0.9 Å, so that form isn't a level layer. Its own record lists doubts.", "r²SCAN+rVV10": 0.39, "PBEsol": 0.26, "rev-vdW-DF2": 0.34, "HSE06+D3(BJ)": 0.23}, {"member": "Ru", "note": "Its flat form's atoms differ in height by 0.8 Å, so that form isn't a level layer. Its own record lists doubts.", "r²SCAN+rVV10": 0.5, "PBEsol": 0.3, "rev-vdW-DF2": 0.39, "HSE06+D3(BJ)": 0.98}, {"member": "W", "note": "Its flat form's atoms differ in height by 0.8 Å, so that form isn't a level layer. Its own record lists doubts.", "r²SCAN+rVV10": 0.55, "PBEsol": 0.16, "rev-vdW-DF2": 0.22, "HSE06+D3(BJ)": 0.69}, {"member": "Zn", "note": "Its own record lists doubts.", "r²SCAN+rVV10": -0.02, "PBEsol": 0.06, "rev-vdW-DF2": 0.03, "HSE06+D3(BJ)": 0.08}], "agreement": {"margin": 0.05, "all methods": {"on_each_member's_sign": {"agree": 11, "disagree": 1, "too_close_to_tell": 2}, "on_each_pair's_order": {"agree": 49, "disagree": 26, "too_close_to_tell": 16}}, "PBEsol against r²SCAN+rVV10": {"on_each_member's_sign": {"agree": 12, "disagree": 0, "too_close_to_tell": 2}, "on_each_pair's_order": {"agree": 62, "disagree": 12, "too_close_to_tell": 17}, "mean_difference": -0.07, "mean_absolute_difference_as_percent_of_the_mean_size": 31.0, "mean_absolute_difference_in_changes_between_members_as_percent_of_their_mean_size": 46.4}, "rev-vdW-DF2 against r²SCAN+rVV10": {"on_each_member's_sign": {"agree": 12, "disagree": 1, "too_close_to_tell": 1}, "on_each_pair's_order": {"agree": 68, "disagree": 10, "too_close_to_tell": 13}, "mean_difference": -0.0779, "mean_absolute_difference_as_percent_of_the_mean_size": 33.0, "mean_absolute_difference_in_changes_between_members_as_percent_of_their_mean_size": 45.8}, "HSE06+D3(BJ) against r²SCAN+rVV10": {"on_each_member's_sign": {"agree": 11, "disagree": 0, "too_close_to_tell": 3}, "on_each_pair's_order": {"agree": 63, "disagree": 16, "too_close_to_tell": 12}, "mean_difference": 0.0207, "mean_absolute_difference_as_percent_of_the_mean_size": 49.7, "mean_absolute_difference_in_changes_between_members_as_percent_of_their_mean_size": 74.3}}}, {"quantity": "binding per atom, against lone adatoms, in eV", "methods_and_checks": ["Slab DFT in our DFT code, on the lowest flat and heaped clusters that a search with learned potentials and DFT found. Each semilocal method relaxed those, and any hybrid's or VASP's values are single points. A positive binding is a gain. One that breaks or much stretches a bond of the slab counts as reacted, and is used only where no other was found, or where most clusters react. A cluster is heaped if an atom sits on top of others, or stands over 1.2 Å above one and clearly further from the slab, so an upright one counts. Any other is called flat, and can be tilted, puckered or even three-dimensional. Either may be a saddle. This method missed our own marks against measurements. In r²SCAN+rVV10, dimers' binding on metals had a median error of 47% (0.09 eV; always guessing the measured median gives 34%), too strong in 6 of 14, with the right sign in 10 of 11 changes over 0.1 eV. Lone atoms' binding, nearly all on metals, had a median error of 26% (0.53 eV; always guessing the measured median gives 15%), too strong in 21 of 26, with the right sign in 48 of 62 changes over 0.1 eV. Whether the flat cluster of six is the lower gave the observed wetting in 50 of 59 pairs, and wrongly said 'wets' in 9 and 'does not wet' in 0, while guessing that metals alone are wetted gets 50. No nitride, silica or passivated face was among these. The search can miss a form's lowest cluster, and the slab, its mesh or a sheet's cell can be too small. A search of twice the effort from another seed, on 25 random pairs whose surface mostly stays intact, ended over 0.1 eV lower for 8 of 129 structures and as much higher for 1 (by at most 1.2 eV, or 11% of that one's binding against free atoms). It found 6 forms that the first hadn't, and missed 3. With a denser mesh (and a metal one layer thicker) or a wider sheet, the binding per atom of 12 clusters of four against free atoms moved by at most 0.09 eV (2%). Heaped less flat moved by at most 0.11 eV (10% of its mean size), but for one case whose new search missed the lowest heap, by 2.0 eV."], "members": [{"member": "Co", "note": "Its flat form's atoms differ in height by 1.0 Å, so that form isn't a level layer. In PBEsol and rev-vdW-DF2 its lone adatom is another, from a wider search. Its own record lists doubts.", "r²SCAN+rVV10": 0.86, "PBEsol": 1.0, "rev-vdW-DF2": 1.0, "HSE06+D3(BJ)": 0.47}, {"member": "Cu", "note": "Its flat form's atoms differ in height by 0.8 Å, so that form isn't a level layer.", "r²SCAN+rVV10": 0.77, "PBEsol": 0.87, "rev-vdW-DF2": 0.76, "HSE06+D3(BJ)": 0.68}, {"member": "Fe", "note": "Its flat form's atoms differ in height by 0.9 Å, so that form isn't a level layer. In PBEsol and rev-vdW-DF2 its lone adatom is another, from a wider search. Its own record lists doubts.", "r²SCAN+rVV10": 0.81, "PBEsol": 1.22, "rev-vdW-DF2": 1.16, "HSE06+D3(BJ)": 0.34}, {"member": "Ir", "note": "Its flat form's atoms differ in height by 1.0 Å, so that form isn't a level layer. Its own record lists doubts.", "r²SCAN+rVV10": 1.83, "PBEsol": 1.92, "rev-vdW-DF2": 1.89, "HSE06+D3(BJ)": 1.55}, {"member": "Mn", "note": "Its own record lists doubts.", "r²SCAN+rVV10": 0.44, "PBEsol": 0.71, "rev-vdW-DF2": 0.55, "HSE06+D3(BJ)": 0.36}, {"member": "Mo", "note": "Its flat form's atoms differ in height by 0.9 Å, so that form isn't a level layer. Its own record lists doubts.", "r²SCAN+rVV10": 1.87, "PBEsol": 2.24, "rev-vdW-DF2": 2.17, "HSE06+D3(BJ)": 1.74}, {"member": "Ni", "note": "In rev-vdW-DF2 its lone adatom is another, from a wider search. Its own record lists doubts.", "r²SCAN+rVV10": 0.86, "PBEsol": 0.94, "rev-vdW-DF2": 0.81, "HSE06+D3(BJ)": 0.67}, {"member": "Pd", "note": "In PBEsol and rev-vdW-DF2 a structure is from another search. Its own record lists doubts.", "r²SCAN+rVV10": 0.57, "PBEsol": 0.62, "rev-vdW-DF2": 0.51, "HSE06+D3(BJ)": 0.35}, {"member": "Pt", "note": "Its own record lists doubts.", "r²SCAN+rVV10": 0.89, "PBEsol": 0.98, "rev-vdW-DF2": 0.83, "HSE06+D3(BJ)": 0.75}, {"member": "Re", "note": "Its flat form's atoms differ in height by 1.0 Å, so that form isn't a level layer. In PBEsol and rev-vdW-DF2 its lone adatom is another, from a wider search. Its own record lists doubts.", "r²SCAN+rVV10": 2.8, "PBEsol": 2.91, "rev-vdW-DF2": 2.88, "HSE06+D3(BJ)": 2.57}, {"member": "Rh", "note": "Its flat form's atoms differ in height by 0.9 Å, so that form isn't a level layer. Its own record lists doubts.", "r²SCAN+rVV10": 0.97, "PBEsol": 1.04, "rev-vdW-DF2": 1.02, "HSE06+D3(BJ)": 0.65}, {"member": "Ru", "note": "Its flat form's atoms differ in height by 0.8 Å, so that form isn't a level layer. Its own record lists doubts.", "r²SCAN+rVV10": 1.71, "PBEsol": 1.75, "rev-vdW-DF2": 1.71, "HSE06+D3(BJ)": 1.32}, {"member": "W", "note": "Its flat form's atoms differ in height by 0.8 Å, so that form isn't a level layer. Its own record lists doubts.", "r²SCAN+rVV10": 2.47, "PBEsol": 2.66, "rev-vdW-DF2": 2.61, "HSE06+D3(BJ)": 2.38}, {"member": "Zn", "note": "Its own record lists doubts.", "r²SCAN+rVV10": 0.21, "PBEsol": 0.23, "rev-vdW-DF2": 0.12, "HSE06+D3(BJ)": 0.17}], "agreement": {"margin": 0.04, "all methods": {"on_each_member's_sign": {"agree": 14, "disagree": 0}, "on_each_pair's_order": {"agree": 73, "disagree": 10, "too_close_to_tell": 8}}, "PBEsol against r²SCAN+rVV10": {"on_each_member's_sign": {"agree": 14, "disagree": 0}, "on_each_pair's_order": {"agree": 80, "disagree": 5, "too_close_to_tell": 6}, "mean_difference": 0.145, "mean_absolute_difference_as_percent_of_the_mean_size": 11.9, "mean_absolute_difference_in_changes_between_members_as_percent_of_their_mean_size": 14.9}, "rev-vdW-DF2 against r²SCAN+rVV10": {"on_each_member's_sign": {"agree": 14, "disagree": 0}, "on_each_pair's_order": {"agree": 80, "disagree": 4, "too_close_to_tell": 7}, "mean_difference": 0.0686, "mean_absolute_difference_as_percent_of_the_mean_size": 8.8, "mean_absolute_difference_in_changes_between_members_as_percent_of_their_mean_size": 17.1}, "HSE06+D3(BJ) against r²SCAN+rVV10": {"on_each_member's_sign": {"agree": 14, "disagree": 0}, "on_each_pair's_order": {"agree": 78, "disagree": 2, "too_close_to_tell": 11}, "mean_difference": -0.219, "mean_absolute_difference_as_percent_of_the_mean_size": 17.9, "mean_absolute_difference_in_changes_between_members_as_percent_of_their_mean_size": 18.0}}}, {"quantity": "energy per atom over the bulk metal, in eV", "methods_and_checks": ["Slab DFT in our DFT code, on the lowest flat and heaped clusters that a search with learned potentials and DFT found. Each semilocal method relaxed those, and any hybrid's or VASP's values are single points. A positive binding is a gain. One that breaks or much stretches a bond of the slab counts as reacted, and is used only where no other was found, or where most clusters react. A cluster is heaped if an atom sits on top of others, or stands over 1.2 Å above one and clearly further from the slab, so an upright one counts. Any other is called flat, and can be tilted, puckered or even three-dimensional. Either may be a saddle. This method missed our own marks against measurements. In r²SCAN+rVV10, dimers' binding on metals had a median error of 47% (0.09 eV; always guessing the measured median gives 34%), too strong in 6 of 14, with the right sign in 10 of 11 changes over 0.1 eV. Lone atoms' binding, nearly all on metals, had a median error of 26% (0.53 eV; always guessing the measured median gives 15%), too strong in 21 of 26, with the right sign in 48 of 62 changes over 0.1 eV. Whether the flat cluster of six is the lower gave the observed wetting in 50 of 59 pairs, and wrongly said 'wets' in 9 and 'does not wet' in 0, while guessing that metals alone are wetted gets 50. No nitride, silica or passivated face was among these. The search can miss a form's lowest cluster, and the slab, its mesh or a sheet's cell can be too small. A search of twice the effort from another seed, on 25 random pairs whose surface mostly stays intact, ended over 0.1 eV lower for 8 of 129 structures and as much higher for 1 (by at most 1.2 eV, or 11% of that one's binding against free atoms). It found 6 forms that the first hadn't, and missed 3. With a denser mesh (and a metal one layer thicker) or a wider sheet, the binding per atom of 12 clusters of four against free atoms moved by at most 0.09 eV (2%). Heaped less flat moved by at most 0.11 eV (10% of its mean size), but for one case whose new search missed the lowest heap, by 2.0 eV."], "members": [{"member": "Co", "note": "Its flat form's atoms differ in height by 1.0 Å, so that form isn't a level layer. In PBEsol and rev-vdW-DF2 its lone adatom is another, from a wider search. Its own record lists doubts.", "r²SCAN+rVV10": 1.31, "PBEsol": 1.51, "rev-vdW-DF2": 1.36}, {"member": "Cu", "note": "Its flat form's atoms differ in height by 0.8 Å, so that form isn't a level layer.", "r²SCAN+rVV10": 0.87, "PBEsol": 0.81, "rev-vdW-DF2": 0.7}, {"member": "Fe", "note": "Its flat form's atoms differ in height by 0.9 Å, so that form isn't a level layer. In PBEsol and rev-vdW-DF2 its lone adatom is another, from a wider search. Its own record lists doubts.", "r²SCAN+rVV10": 1.35, "PBEsol": 1.48, "rev-vdW-DF2": 1.33}, {"member": "Ir", "note": "Its flat form's atoms differ in height by 1.0 Å, so that form isn't a level layer. Its own record lists doubts.", "r²SCAN+rVV10": 1.91, "PBEsol": 1.94, "rev-vdW-DF2": 1.78}, {"member": "Mo", "note": "Its flat form's atoms differ in height by 0.9 Å, so that form isn't a level layer. Its own record lists doubts.", "r²SCAN+rVV10": 1.93, "PBEsol": 1.94, "rev-vdW-DF2": 1.83}, {"member": "Ni", "note": "In rev-vdW-DF2 its lone adatom is another, from a wider search. Its own record lists doubts.", "r²SCAN+rVV10": 1.15, "PBEsol": 1.18, "rev-vdW-DF2": 1.05}, {"member": "Pd", "note": "In PBEsol and rev-vdW-DF2 a structure is from another search. Its own record lists doubts.", "r²SCAN+rVV10": 0.82, "PBEsol": 0.77, "rev-vdW-DF2": 0.68}, {"member": "Pt", "note": "Its own record lists doubts.", "r²SCAN+rVV10": 0.99, "PBEsol": 0.96, "rev-vdW-DF2": 0.86}, {"member": "Re", "note": "Its flat form's atoms differ in height by 1.0 Å, so that form isn't a level layer. In PBEsol and rev-vdW-DF2 its lone adatom is another, from a wider search. Its own record lists doubts.", "r²SCAN+rVV10": 2.44, "PBEsol": 2.47, "rev-vdW-DF2": 2.31}, {"member": "Rh", "note": "Its flat form's atoms differ in height by 0.9 Å, so that form isn't a level layer. Its own record lists doubts.", "r²SCAN+rVV10": 1.45, "PBEsol": 1.55, "rev-vdW-DF2": 1.41}, {"member": "Ru", "note": "Its flat form's atoms differ in height by 0.8 Å, so that form isn't a level layer. Its own record lists doubts.", "r²SCAN+rVV10": 1.93, "PBEsol": 2.03, "rev-vdW-DF2": 1.88}, {"member": "W", "note": "Its flat form's atoms differ in height by 0.8 Å, so that form isn't a level layer. Its own record lists doubts.", "r²SCAN+rVV10": 2.6, "PBEsol": 2.53, "rev-vdW-DF2": 2.38}, {"member": "Zn", "note": "Its own record lists doubts.", "r²SCAN+rVV10": 0.4, "PBEsol": 0.39, "rev-vdW-DF2": 0.23}], "agreement": {"margin": 0.04, "all methods": {"on_each_member's_sign": {"agree": 13, "disagree": 0}, "on_each_pair's_order": {"agree": 72, "disagree": 0, "too_close_to_tell": 6}}, "PBEsol against r²SCAN+rVV10": {"on_each_member's_sign": {"agree": 13, "disagree": 0}, "on_each_pair's_order": {"agree": 72, "disagree": 0, "too_close_to_tell": 6}, "mean_difference": 0.0315, "mean_absolute_difference_as_percent_of_the_mean_size": 4.4, "mean_absolute_difference_in_changes_between_members_as_percent_of_their_mean_size": 12.2}, "rev-vdW-DF2 against r²SCAN+rVV10": {"on_each_member's_sign": {"agree": 13, "disagree": 0}, "on_each_pair's_order": {"agree": 73, "disagree": 0, "too_close_to_tell": 5}, "mean_difference": -0.104, "mean_absolute_difference_as_percent_of_the_mean_size": 7.6, "mean_absolute_difference_in_changes_between_members_as_percent_of_their_mean_size": 10.8}}}]}